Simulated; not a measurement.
{"series": "The (111) films of RuSi (CsCl type) with both faces ending in Si", "what_changes": "the thickness", "about": "These values are gathered from the members' own records, and the series may have further members that aren't given here. A pair of members is compared in the methods that have both. The methods disagree on it if two put it in opposite orders, each by more than any stated margin, and it's otherwise too close to tell if one is within that margin. Signs are counted likewise. A percentage is null where the mean size is within the margin. Agreement between methods doesn't show that they're right.", "quantities": [{"quantity": "the ballistic conductance per area along [10-1], in 1/(fΩ m²)", "methods_and_checks": ["Plane-wave DFT in VASP, for perfect, free-standing cuts through the crystal, relaxed in r²SCAN in their shortest repeat, and scaled to each other method's lattice. PBEsol+SOC has spin–orbit coupling. Sizes are nominal. The ballistic conductance counts the open channels at 300 K, and isn't a resistivity. It hasn't been checked against measurements."], "members": [{"member": "0.42 nm, of Ru2Si3", "r²SCAN": 0.864, "PBEsol": 0.874, "RPBE": 0.848, "PBEsol+SOC": 0.869}, {"member": "0.76 nm, of Ru4Si5", "r²SCAN": 0.648, "PBEsol": 0.698, "RPBE": 0.709, "PBEsol+SOC": 0.651}, {"member": "1.09 nm, of Ru6Si7", "r²SCAN": 0.562, "PBEsol": 0.554, "RPBE": 0.533, "PBEsol+SOC": 0.524}, {"member": "1.77 nm, of Ru10Si11", "r²SCAN": 0.477, "PBEsol": 0.481, "RPBE": 0.47, "PBEsol+SOC": 0.443}], "agreement": {"margin": 0.01, "all methods": {"on_each_member's_sign": {"agree": 4, "disagree": 0}, "on_each_pair's_order": {"agree": 6, "disagree": 0}}, "PBEsol against r²SCAN": {"on_each_member's_sign": {"agree": 4, "disagree": 0}, "on_each_pair's_order": {"agree": 6, "disagree": 0}, "mean_difference": 0.014, "mean_absolute_difference_as_percent_of_the_mean_size": 2.8, "mean_absolute_difference_in_changes_between_members_as_percent_of_their_mean_size": 14.4}, "RPBE against r²SCAN": {"on_each_member's_sign": {"agree": 4, "disagree": 0}, "on_each_pair's_order": {"agree": 6, "disagree": 0}, "mean_difference": 0.00225, "mean_absolute_difference_as_percent_of_the_mean_size": 4.4, "mean_absolute_difference_in_changes_between_members_as_percent_of_their_mean_size": 22.4}, "PBEsol+SOC against r²SCAN": {"on_each_member's_sign": {"agree": 4, "disagree": 0}, "on_each_pair's_order": {"agree": 6, "disagree": 0}, "mean_difference": -0.016, "mean_absolute_difference_as_percent_of_the_mean_size": 3.1, "mean_absolute_difference_in_changes_between_members_as_percent_of_their_mean_size": 13.3}}}, {"quantity": "the ballistic conductance per area along [1-21], in 1/(fΩ m²)", "methods_and_checks": ["Plane-wave DFT in VASP, for perfect, free-standing cuts through the crystal, relaxed in r²SCAN in their shortest repeat, and scaled to each other method's lattice. PBEsol+SOC has spin–orbit coupling. Sizes are nominal. The ballistic conductance counts the open channels at 300 K, and isn't a resistivity. It hasn't been checked against measurements."], "members": [{"member": "0.42 nm, of Ru2Si3", "r²SCAN": 0.895, "PBEsol": 0.906, "RPBE": 0.878, "PBEsol+SOC": 0.901}, {"member": "0.76 nm, of Ru4Si5", "r²SCAN": 0.662, "PBEsol": 0.713, "RPBE": 0.718, "PBEsol+SOC": 0.667}, {"member": "1.09 nm, of Ru6Si7", "r²SCAN": 0.57, "PBEsol": 0.563, "RPBE": 0.539, "PBEsol+SOC": 0.533}, {"member": "1.77 nm, of Ru10Si11", "r²SCAN": 0.485, "PBEsol": 0.491, "RPBE": 0.479, "PBEsol+SOC": 0.452}], "agreement": {"margin": 0.01, "all methods": {"on_each_member's_sign": {"agree": 4, "disagree": 0}, "on_each_pair's_order": {"agree": 6, "disagree": 0}}, "PBEsol against r²SCAN": {"on_each_member's_sign": {"agree": 4, "disagree": 0}, "on_each_pair's_order": {"agree": 6, "disagree": 0}, "mean_difference": 0.0152, "mean_absolute_difference_as_percent_of_the_mean_size": 2.9, "mean_absolute_difference_in_changes_between_members_as_percent_of_their_mean_size": 13.5}, "RPBE against r²SCAN": {"on_each_member's_sign": {"agree": 4, "disagree": 0}, "on_each_pair's_order": {"agree": 6, "disagree": 0}, "mean_difference": 0.0005, "mean_absolute_difference_as_percent_of_the_mean_size": 4.2, "mean_absolute_difference_in_changes_between_members_as_percent_of_their_mean_size": 20.6}, "PBEsol+SOC against r²SCAN": {"on_each_member's_sign": {"agree": 4, "disagree": 0}, "on_each_pair's_order": {"agree": 6, "disagree": 0}, "mean_difference": -0.0147, "mean_absolute_difference_as_percent_of_the_mean_size": 3.1, "mean_absolute_difference_in_changes_between_members_as_percent_of_their_mean_size": 12.6}}}, {"quantity": "the excess energy over the bulk and any surplus element, for the nominal surface, as a mean of both faces, in J/m²", "methods_and_checks": ["Plane-wave DFT in VASP, for perfect, free-standing cuts through the crystal, relaxed in r²SCAN in their shortest repeat, and scaled to each other method's lattice. PBEsol+SOC has spin–orbit coupling. Sizes are nominal. The ballistic conductance counts the open channels at 300 K, and isn't a resistivity. It hasn't been checked against measurements."], "members": [{"member": "0.42 nm, of Ru2Si3", "r²SCAN": 1.59, "PBEsol": 1.66, "RPBE": 1.32}, {"member": "0.76 nm, of Ru4Si5", "r²SCAN": 1.63, "PBEsol": 1.71, "RPBE": 1.38}, {"member": "1.09 nm, of Ru6Si7", "r²SCAN": 1.54, "PBEsol": 1.63, "RPBE": 1.3}, {"member": "1.77 nm, of Ru10Si11", "r²SCAN": 1.5, "PBEsol": 1.6, "RPBE": 1.28}], "agreement": {"margin": 0.03, "all methods": {"on_each_member's_sign": {"agree": 4, "disagree": 0}, "on_each_pair's_order": {"agree": 4, "disagree": 0, "too_close_to_tell": 2}}, "PBEsol against r²SCAN": {"on_each_member's_sign": {"agree": 4, "disagree": 0}, "on_each_pair's_order": {"agree": 4, "disagree": 0, "too_close_to_tell": 2}, "mean_difference": 0.085, "mean_absolute_difference_as_percent_of_the_mean_size": 5.4, "mean_absolute_difference_in_changes_between_members_as_percent_of_their_mean_size": 22.7}, "RPBE against r²SCAN": {"on_each_member's_sign": {"agree": 4, "disagree": 0}, "on_each_pair's_order": {"agree": 4, "disagree": 0, "too_close_to_tell": 2}, "mean_difference": -0.245, "mean_absolute_difference_as_percent_of_the_mean_size": 15.7, "mean_absolute_difference_in_changes_between_members_as_percent_of_their_mean_size": 36.4}}}]}